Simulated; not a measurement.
{"material": "R3m GeTe(11-20) on F-43m BeSe(110)", "family": "junctions of semiconductors and insulators", "design": {"substrate": "BeSe", "film": "GeTe", "fit": 1}, "method": "One abrupt interface between two stoichiometric slabs in vacuum, at 0 K, with the film strained to the substrate. Indices are on the axes of each space group's standard setting. Each crystal was relaxed beforehand in r²SCAN+rVV10 in VASP. The learned potential PET-MAD ranked its faces and endings, and with D3 chose the arrangement, and but for magnetic metals and some other magnets set the film's thinning and inner displacements and each slab's far face, which DFT holds as they are. r²SCAN+rVV10 in our DFT code (PAW, 480 eV, dipole correction) relaxed up to 6 Å on each side of the interface, and the same atoms of each slab alone, for up to three pairs of endings. The values are those of the pair with the highest work of separation less the cost of its two cuts, which is the potential's less what the bare slabs gain in DFT. Band edges are those of the unstrained bulk crystals in HSE06, plus any spin–orbit shift, lined up by the atoms' potentials in each slab's middle, and followed to the interface along any field there. The spin–orbit shifts of GeTe are HSE06's own, on that build. They're how far the whole zone's edges move, against the mean potential, when the coupling is turned on. The spin–orbit shifts of BeSe are from r²SCAN in VASP.", "check_against_measurements": {"summary": "The valence offsets were compared with published measurements on 103 pairs, whatever face was measured, and the conduction offsets on 40, many of them derived from measured gaps. They were 0.91 and 0.93 eV off (root mean square). Half of the valence offsets were within 0.38 eV, but 19 missed by over 1 eV, and the worst by 3.9 eV. Sorted afterwards, those with a face that is said to be made neutral by a partly filled plane, or with a warning of a field, did no better than predicting no change, and those with a gap of over 6 eV were about 1.2 eV off. The work and the dipole are unchecked. About a fifth of the library was added after this comparison: most of its magnets, ordered alloys and semimetals, every crystal of over 24 atoms, and those with Pr, Nd or a noble gas.", "properties": {"valence offset": {"bar": "missed, with a mean error in a change of 0.92 eV, against a bar of 0.35 and 1.76 for predicting no change", "least_change_taken_as_resolved": "0.95 eV"}, "conduction offset": {"bar": "missed, with a mean error in a change of 0.70 eV, against a bar of 0.35 and 1.42 for predicting no change", "least_change_taken_as_resolved": "0.95 eV"}}}, "known_limit": "Our DFT code often warns that a k-mesh, which is shifted off Γ, lacks the crystal's symmetry. For 107 bulk crystals with that warning, the HSE06 gaps were within 0.1 eV of VASP's. Its effect on the slabs is untested.", "warnings": ["Nothing tests how far the two crystals would react in time, or whether this interface could be grown. Other faces, endings or oxygen contents can give very different values."], "caution": "Some of these results are doubtful; see the notes after them.", "substrate": {"formula": "BeSe", "space_group": "F-43m", "lattice_lengths_A": [5.156, 5.156, 5.156], "face": "(110)", "cells_in_the_ending": 1, "outer_planes_before_relaxing": "BeSe, BeSe at 1.8 Å", "on_the_relaxed_bare_face": "each element's outermost atom lies at a depth of 0.0 Å for Se and 0.5 Å for Be", "hse06_gap_eV": 3.34, "r2scan_rvv10_gap_without_spin_orbit_coupling_eV": 3.06, "spin_orbit_coupling_included": true, "bare_ionisation_energy_eV": 6.39, "bare_electron_affinity_eV": 3.05}, "film": {"formula": "GeTe", "space_group": "R3m", "lattice_lengths_A": [4.177, 4.177, 10.751], "face": "(11-20)", "cells_in_the_ending": 1, "outer_planes_before_relaxing": "GeTe, GeTe at 2.1 Å", "on_the_relaxed_bare_face": "each element's outermost atom lies at a depth of 0.0 Å for Te and 0.3 Å for Ge", "note": "The lattice lengths are the unstrained crystal's, and the bare levels the strained film's.", "hse06_gap_eV": 0.6, "r2scan_rvv10_gap_without_spin_orbit_coupling_eV": 0.55, "spin_orbit_coupling_included": true, "bare_ionisation_energy_eV": 4.61, "bare_electron_affinity_eV": 4.01}, "fit": "3 cells of GeTe(11-20) on 4 of BeSe(110), with [1-102] along [1-10], in 75.2 Å² and 146 atoms; the film is strained by +0.8% and −4.1% in the plane and +1.2% along its normal", "values": {"valence_offset_eV": 1.81, "conduction_offset_eV": -0.92, "work_of_separation_J_per_m2": 0.21, "shortest_distance_across_A": 3.52, "interface_dipole_eV": 0.03, "alignment": "straddling (type I), with the lower conduction edge in GeTe and the higher valence edge in GeTe"}, "standard_errors": {}, "definitions": {"valence_offset_eV": "The film's valence edge less the substrate's.", "conduction_offset_eV": "The film's conduction edge less the substrate's.", "work_of_separation_J_per_m2": "The energy to part the interface into two relaxed slabs, with the film still strained.", "shortest_distance_across_A": "The shortest distance between an atom of the substrate and one of the film.", "interface_dipole_eV": "How far joining raises the film's levels against the substrate's, from where a common vacuum level puts them."}, "search": ["the learned potential PET-MAD, with D3's dispersion, relaxed 32 placings, and has a work of separation of 0.24 J/m² for this one", "BeSe ends, before relaxing and in one cell of its face, in BeSe, BeSe at 1.8 Å", "GeTe ends, before relaxing and in one cell of its face, in GeTe, GeTe at 2.1 Å"], "other_endings": [], "bonding": "shortest distance across 3.52 Å (Te–Se, the film's atom first); contacts within 1.17 times their covalent radii and 0.7 Å of both atoms' shortest: none", "structure": {"cell_A": [[7.291, 0.0, 0.0], [0.0, 10.311, 0.0], [0.0, 0.0, 56.0]], "symbols": "Be Se Be Se Be Se Be Se Be Se Be Se Be Se Be Se Be Se Be Se Be Se Be Se Be Se Be Se Be Se Be Se Be Se Be Se Be Se Be Se Be Se Be Se Be Se Be Se Be Se Be Se Be Se Be Se Be Se Be Se Be Se Be Se Be Se Be Se Be Se Be Se Be Se Be Se Be Se Be Se Ge Te Ge Te Ge Te Ge Te Ge Te Ge Te Ge Te Ge Te Ge Te Ge Te Ge Te Ge Te Ge Te Ge Te Ge Te Ge Te Ge Te Ge Te Ge Te Ge Te Ge Te Ge Te Ge Te Ge Te Ge Te Ge Te Ge Te Ge Te Ge Te Ge Te Ge Te Ge Te Ge Te", "substrate_atoms": 80, "positions_from_the_learned_potential_A": [[1.82, 2.21, 8.1], [0.0, 1.21, 7.55], [0.0, 0.01, 9.43], [1.82, 3.87, 9.49], [1.82, 2.57, 11.32], [0.0, 1.28, 11.3], [0.0, 0.0, 13.12], [1.82, 3.87, 13.12], [1.82, 2.58, 14.94], [0.0, 1.29, 14.94], [0.0, 0.0, 16.76], [1.82, 3.87, 16.76], [1.82, 2.58, 18.58], [0.0, 1.29, 18.58], [0.0, 0.0, 20.38], [1.82, 3.86, 20.41], [1.82, 2.6, 22.26], [0.0, 1.3, 22.23], [7.27, 9.96, 23.61], [1.83, 3.83, 24.12], [1.82, 7.36, 8.1], [0.0, 6.36, 7.55], [0.0, 5.17, 9.43], [1.82, 9.03, 9.49], [1.82, 7.73, 11.32], [0.0, 6.44, 11.3], [0.0, 5.16, 13.12], [1.82, 9.02, 13.12], [1.82, 7.73, 14.94], [0.0, 6.44, 14.94], [0.0, 5.16, 16.76], [1.82, 9.02, 16.76], [1.82, 7.73, 18.58], [0.0, 6.44, 18.58], [7.29, 5.15, 20.38], [1.82, 9.01, 20.42], [1.82, 7.75, 22.28], [7.28, 6.46, 22.21], [7.29, 4.81, 23.58], [1.81, 8.95, 24.18], [5.47, 2.21, 8.1], [3.65, 1.21, 7.55], [3.65, 0.01, 9.43], [5.47, 3.87, 9.49], [5.47, 2.57, 11.32], [3.65, 1.28, 11.3], [3.65, 0.0, 13.12], [5.47, 3.87, 13.12], [5.47, 2.58, 14.94], [3.65, 1.29, 14.94], [3.65, 0.0, 16.76], [5.47, 3.87, 16.76], [5.47, 2.58, 18.58], [3.65, 1.29, 18.58], [3.64, 0.0, 20.38], [5.46, 3.86, 20.41], [5.47, 2.58, 22.27], [3.63, 1.3, 22.22], [3.62, 9.96, 23.6], [5.48, 3.79, 24.15], [5.47, 7.36, 8.1], [3.65, 6.36, 7.55], [3.65, 5.17, 9.43], [5.47, 9.03, 9.49], [5.47, 7.73, 11.32], [3.65, 6.44, 11.3], [3.65, 5.16, 13.12], [5.47, 9.02, 13.12], [5.47, 7.73, 14.94], [3.65, 6.44, 14.94], [3.65, 5.16, 16.76], [5.47, 9.02, 16.76], [5.47, 7.73, 18.58], [3.65, 6.44, 18.58], [3.64, 5.15, 20.38], [5.47, 9.03, 20.39], [5.45, 7.75, 22.22], [3.64, 6.46, 22.22], [3.66, 4.83, 23.65], [5.44, 8.94, 24.08], [1.54, 7.28, 48.18], [6.18, 9.16, 48.45], [5.12, 7.41, 46.56], [0.11, 5.69, 46.34], [1.63, 7.38, 44.07], [6.22, 9.17, 44.16], [5.26, 7.54, 42.1], [0.14, 5.71, 42.1], [1.61, 7.54, 39.98], [6.22, 9.15, 39.99], [5.26, 7.54, 37.87], [0.14, 5.71, 37.87], [1.61, 7.54, 35.76], [6.22, 9.15, 35.76], [5.26, 7.54, 33.64], [0.14, 5.71, 33.65], [1.65, 7.38, 31.64], [6.23, 9.16, 31.61], [5.17, 7.38, 29.24], [0.15, 5.68, 29.37], [1.59, 7.28, 27.46], [6.29, 9.17, 27.47], [3.97, 0.41, 48.18], [1.32, 2.28, 48.45], [0.26, 0.53, 46.56], [2.54, 9.12, 46.34], [4.06, 0.51, 44.07], [1.36, 2.29, 44.16], [0.4, 0.66, 42.1], [2.57, 9.15, 42.1], [4.04, 0.66, 39.98], [1.36, 2.28, 39.99], [0.4, 0.66, 37.87], [2.57, 9.15, 37.87], [4.04, 0.66, 35.76], [1.36, 2.28, 35.76], [0.4, 0.66, 33.64], [2.57, 9.15, 33.65], [4.07, 0.51, 31.65], [1.39, 2.33, 31.62], [0.32, 0.53, 29.29], [2.58, 9.11, 29.34], [4.05, 0.38, 27.49], [1.32, 2.18, 27.32], [6.4, 3.85, 48.18], [3.75, 5.72, 48.45], [2.69, 3.97, 46.56], [4.97, 2.25, 46.34], [6.49, 3.95, 44.07], [3.79, 5.73, 44.16], [2.83, 4.1, 42.1], [5.0, 2.28, 42.1], [6.47, 4.1, 39.98], [3.79, 5.71, 39.99], [2.83, 4.1, 37.87], [5.0, 2.28, 37.87], [6.47, 4.1, 35.76], [3.79, 5.71, 35.76], [2.83, 4.1, 33.64], [5.0, 2.28, 33.65], [6.51, 3.97, 31.64], [3.8, 5.72, 31.59], [2.72, 3.95, 29.12], [4.98, 2.23, 29.36], [6.44, 3.81, 27.5], [3.82, 5.74, 27.26]], "relaxed_positions_A": [[1.82, 2.21, 8.1], [0.0, 1.21, 7.55], [0.0, 0.01, 9.43], [1.82, 3.87, 9.49], [1.82, 2.57, 11.32], [0.0, 1.28, 11.3], [0.0, 0.0, 13.12], [1.82, 3.87, 13.12], [1.82, 2.58, 14.94], [0.0, 1.29, 14.94], [0.0, 0.0, 16.76], [1.82, 3.87, 16.76], [1.82, 2.58, 18.58], [0.0, 1.29, 18.58], [-0.0, -0.0, 20.39], [1.82, 3.86, 20.41], [1.81, 2.6, 22.28], [-0.0, 1.3, 22.23], [7.27, 9.97, 23.65], [1.82, 3.82, 24.14], [1.82, 7.36, 8.1], [0.0, 6.36, 7.55], [0.0, 5.17, 9.43], [1.82, 9.03, 9.49], [1.82, 7.73, 11.32], [0.0, 6.44, 11.3], [0.0, 5.16, 13.12], [1.82, 9.02, 13.12], [1.82, 7.73, 14.94], [0.0, 6.44, 14.94], [0.0, 5.16, 16.76], [1.82, 9.02, 16.76], [1.82, 7.73, 18.58], [0.0, 6.44, 18.58], [7.29, 5.15, 20.39], [1.82, 9.01, 20.42], [1.82, 7.74, 22.3], [7.28, 6.46, 22.22], [7.28, 4.82, 23.62], [1.8, 8.96, 24.19], [5.47, 2.21, 8.1], [3.65, 1.21, 7.55], [3.65, 0.01, 9.43], [5.47, 3.87, 9.49], [5.47, 2.57, 11.32], [3.65, 1.28, 11.3], [3.65, 0.0, 13.12], [5.47, 3.87, 13.12], [5.47, 2.58, 14.94], [3.65, 1.29, 14.94], [3.65, 0.0, 16.76], [5.47, 3.87, 16.76], [5.47, 2.58, 18.58], [3.65, 1.29, 18.58], [3.64, 0.0, 20.39], [5.46, 3.86, 20.42], [5.46, 2.59, 22.28], [3.63, 1.3, 22.22], [3.62, 9.98, 23.63], [5.47, 3.78, 24.16], [5.47, 7.36, 8.1], [3.65, 6.36, 7.55], [3.65, 5.17, 9.43], [5.47, 9.03, 9.49], [5.47, 7.73, 11.32], [3.65, 6.44, 11.3], [3.65, 5.16, 13.12], [5.47, 9.02, 13.12], [5.47, 7.73, 14.94], [3.65, 6.44, 14.94], [3.65, 5.16, 16.76], [5.47, 9.02, 16.76], [5.47, 7.73, 18.58], [3.65, 6.44, 18.58], [3.64, 5.15, 20.4], [5.46, 9.02, 20.39], [5.45, 7.74, 22.24], [3.64, 6.45, 22.23], [3.66, 4.87, 23.72], [5.43, 8.94, 24.09], [1.57, 7.3, 48.19], [6.21, 9.17, 48.47], [5.15, 7.42, 46.57], [0.14, 5.7, 46.36], [1.66, 7.4, 44.08], [6.25, 9.18, 44.17], [5.29, 7.55, 42.11], [0.17, 5.73, 42.11], [1.64, 7.55, 40.0], [6.25, 9.17, 40.0], [5.29, 7.55, 37.88], [0.17, 5.73, 37.89], [1.64, 7.55, 35.77], [6.25, 9.17, 35.77], [5.29, 7.55, 33.66], [0.17, 5.73, 33.66], [1.7, 7.38, 31.68], [6.25, 9.16, 31.6], [5.18, 7.36, 29.27], [0.16, 5.66, 29.42], [1.6, 7.23, 27.53], [6.29, 9.16, 27.49], [4.0, 0.42, 48.19], [1.35, 2.3, 48.47], [0.29, 0.55, 46.57], [2.57, 9.14, 46.36], [4.09, 0.52, 44.08], [1.39, 2.31, 44.17], [0.43, 0.68, 42.11], [2.6, 9.17, 42.11], [4.07, 0.68, 40.0], [1.39, 2.29, 40.0], [0.43, 0.68, 37.88], [2.6, 9.17, 37.89], [4.07, 0.68, 35.77], [1.39, 2.29, 35.77], [0.43, 0.68, 33.66], [2.6, 9.17, 33.66], [4.11, 0.5, 31.7], [1.42, 2.32, 31.61], [0.32, 0.51, 29.33], [2.59, 9.1, 29.37], [4.08, 0.35, 27.54], [1.31, 2.18, 27.37], [6.43, 3.86, 48.19], [3.78, 5.74, 48.47], [2.72, 3.98, 46.57], [5.0, 2.27, 46.36], [6.52, 3.96, 44.08], [3.82, 5.74, 44.17], [2.86, 4.12, 42.11], [5.03, 2.29, 42.11], [6.5, 4.12, 40.0], [3.82, 5.73, 40.0], [2.86, 4.12, 37.88], [5.03, 2.29, 37.89], [6.5, 4.12, 35.77], [3.82, 5.73, 35.77], [2.86, 4.12, 33.66], [5.03, 2.29, 33.66], [6.55, 3.96, 31.69], [3.82, 5.72, 31.57], [2.72, 3.93, 29.14], [4.99, 2.22, 29.39], [6.46, 3.8, 27.58], [3.81, 5.72, 27.26]], "largest_force_eV_per_A": 0.012}, "notes_on_the_results": {"warnings": ["The comparison with measurements had no search of the whole zone, and took every spin–orbit shift from r²SCAN, so it doesn't test how the edges of GeTe are found here."]}, "run_times": ["structure search with the learned potential PET-MAD and D3 (146 atoms): 202 s on 16 vCPUs (AMD EPYC).", "r²SCAN+rVV10 potentials and edges of a bulk crystal in our DFT code, 2 runs (2 atoms): 5 to 11 s each on 16 vCPUs (AMD EPYC, Intel Xeon).", "HSE06 band edges of a bulk crystal in our DFT code, 2 runs (2 atoms): 9 to 11 s each on 16 vCPUs (AMD EPYC).", "r²SCAN+rVV10 relaxation of a slab in our DFT code, 3 runs (66 to 146 atoms): 61 to 340 s each on 16 vCPUs (Intel Xeon).", "r²SCAN+rVV10 single point of a slab in our DFT code, 3 runs (66 to 146 atoms): 37 to 169 s each on 16 vCPUs (Intel Xeon).", "HSE06 band edges of BeSe, at listed points and over the zone, in our DFT code (2 atoms): 7 s on 16 vCPUs (AMD EPYC).", "HSE06 band edges of GeTe, at listed points and over the zone, in our DFT code (2 atoms): 11 s on 16 vCPUs (AMD EPYC).", "HSE06 band edges of GeTe over the zone, without and with spin–orbit coupling, each started from r²SCAN, in our DFT code (2 atoms): 110 s on 16 vCPUs (Intel Xeon)."]}